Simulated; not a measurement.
{"formula": "BaSnTe2", "space_group": "P2_1/c", "property": "effective masses", "method": {"name": "r²SCAN+rVV10 without spin–orbit coupling or phonons, as the bare bands' conductivity masses, averaged over each edge's carriers at 300 K", "program": "The DFT code and BoltzTraP2 26.3.1", "known_error": "In our tests against HSE06 with spin–orbit coupling, r²SCAN's mean masses were 8% off for the electrons of 12 semiconductors and 13% off for the holes of nine, which were mostly too light."}, "notes": ["A carrier's mass is the harmonic mean over directions.", "The distance to the next band is the least at one k-point, among the states within 0.1 eV of the edge.", "Spin–orbit coupling on its heavy atoms can change the masses markedly.", "Coordinates of k are in the reciprocal axes of the conventional cell.", "The remaining notes are on the crystal's structure and ground state.", "The gap in r²SCAN+rVV10 is typically 20 to 30% too narrow, by our tests."], "caution": "Some of these results are doubtful; see the notes after them.", "structure": {"cell": {"a": 6.802, "b": 12.942, "c": 6.847, "beta": 98.03}, "sites": [["Ba", "4e", 0.1082, 0.1045, 0.2879], ["Sn", "4e", 0.5773, 0.135, 0.8346], ["Te", "4e", 0.1495, 0.1306, 0.7961], ["Te", "4e", 0.3848, 0.6433, 0.0989]], "relaxed_in": "r²SCAN+rVV10", "starting_structure": "a guess, made by putting other elements into another crystal's structure, and relaxing or resizing it with learned potentials"}, "values": {"electron_mass_mₑ": 0.38, "electron_masses_by_direction_mₑ": {"normal to the ab plane": 0.19, "along a": 0.45, "along b": 2.7}, "electron_density_of_states_mass_mₑ": 0.93, "effective_density_of_conduction_states_at_300_K_per_cm3": 2.3e+19, "conduction_bottom_at": "near k = (0.49, 0, −0.45)", "distance_to_the_next_conduction_band_eV": 0.0, "hole_mass_mₑ": 0.93, "hole_masses_by_direction_mₑ": {"at 3° from c": 0.42, "across that direction": 2.4}, "hole_density_of_states_mass_mₑ": 2.5, "effective_density_of_valence_states_at_300_K_per_cm3": 9.7e+19, "valence_top_at": "near k = (0.21, 0.09, 0.39)", "distance_to_the_next_valence_band_eV": 0.0}, "ground_state": {"method": "r²SCAN+rVV10", "program": "dft", "energy_above_hull_meV_per_atom": 24, "magnetic_order": "none"}, "notes_on_the_results": {"notes": ["A check of the slopes at some points suggests that the interpolation makes the holes about 10% too heavy.", "The remaining notes are on the crystal's structure and ground state.", "The crystal's relaxation moved far from the starting structure."]}, "run_times": {"this_property": ["r²SCAN+rVV10 single point with band energies, 6 runs (16 atoms, 16 k-points): from 15 s (bands at 33 k-points) to 56 s (bands at 320 k-points) on 16 vCPUs (AMD EPYC), summing to 4.0 min.", "r²SCAN+rVV10 single point with band energies (16 atoms, 16 k-points, bands at 2 k-points): 16 s on 4 vCPUs (AMD EPYC).", "BoltzTraP2, band interpolation and Boltzmann transport (16 atoms, 10 bands, 732 irreducible k-points): 13 s on 4 vCPUs (AMD EPYC).", "Together these used 66 vCPU-minutes."]}}